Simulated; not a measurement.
{"series": "Adsorption of the hydrides of C, N, O and F on a free monolayer of MoSe₂", "what_changes": "the element", "about": "These values are gathered from the members' own records, and the series may have further members that aren't given here. A pair of members is compared in the methods that have both. The methods disagree on it if two put it in opposite orders, each by more than any stated margin, and it's otherwise too close to tell if one is within that margin. Signs are counted likewise. A percentage is null where the mean size is within the margin. Agreement between methods doesn't show that they're right.", "quantities": [{"quantity": "adsorption energy, in eV", "methods_and_checks": ["Plane-wave PAW DFT, with one adsorbate in a periodic slab's cell. A learned potential proposed the poses, r²SCAN+rVV10 relaxed the best, and the other functionals took its lowest structure, which they relaxed again on metals and left as it was elsewhere, so another form may be lower in them. Each value is for the lowest structure found in which the adsorbate stays whole, counted from the clean slab and the free adsorbate, and is negative for binding. A member that reacted in every start, or in effect in its lowest structure, is missing. Reactions weren't searched for and no barrier was calculated, so a member with no remark on a lower product may be only metastable too. Members can also differ in their cell, as each one's coverage shows, and unlike surfaces in their slab's thickness and in how fully they're ended."], "members": [{"member": "CH4", "note": "0.7 per nm²; no bond to the surface; its class is unchecked against measurements", "r²SCAN+rVV10": -0.12, "rev-vdW-DF2": -0.11, "RPBE-D3": -0.15, "HSE06-D3": -0.18, "ωB97M-V": -0.14}, {"member": "NH3", "note": "0.7 per nm²; no bond to the surface; its class is unchecked against measurements", "r²SCAN+rVV10": -0.17, "rev-vdW-DF2": -0.16, "RPBE-D3": -0.16, "HSE06-D3": -0.2, "ωB97M-V": -0.19}, {"member": "H2O", "note": "0.7 per nm²; no bond to the surface; its class is unchecked against measurements", "r²SCAN+rVV10": -0.15, "rev-vdW-DF2": -0.13, "RPBE-D3": -0.15, "HSE06-D3": -0.17, "ωB97M-V": -0.14}, {"member": "HF", "note": "0.7 per nm²; hydrogen-bonded; its class is unchecked against measurements", "r²SCAN+rVV10": -0.16, "rev-vdW-DF2": -0.14, "RPBE-D3": -0.15, "HSE06-D3": -0.16, "ωB97M-V": -0.13}], "agreement": {"margin": 0.05, "all methods": {"on_each_member's_sign": {"agree": 4, "disagree": 0}, "on_each_pair's_order": {"agree": 0, "disagree": 0, "too_close_to_tell": 6}}, "rev-vdW-DF2 against r²SCAN+rVV10": {"on_each_member's_sign": {"agree": 4, "disagree": 0}, "on_each_pair's_order": {"agree": 0, "disagree": 0, "too_close_to_tell": 6}, "mean_difference": 0.015, "mean_absolute_difference_as_percent_of_the_mean_size": 10.0, "mean_absolute_difference_in_changes_between_members_as_percent_of_their_mean_size": null}, "RPBE-D3 against r²SCAN+rVV10": {"on_each_member's_sign": {"agree": 4, "disagree": 0}, "on_each_pair's_order": {"agree": 0, "disagree": 0, "too_close_to_tell": 6}, "mean_difference": -0.0025, "mean_absolute_difference_as_percent_of_the_mean_size": 8.3, "mean_absolute_difference_in_changes_between_members_as_percent_of_their_mean_size": null}, "HSE06-D3 against r²SCAN+rVV10": {"on_each_member's_sign": {"agree": 4, "disagree": 0}, "on_each_pair's_order": {"agree": 0, "disagree": 0, "too_close_to_tell": 6}, "mean_difference": -0.0275, "mean_absolute_difference_as_percent_of_the_mean_size": 18.3, "mean_absolute_difference_in_changes_between_members_as_percent_of_their_mean_size": null}, "ωB97M-V against r²SCAN+rVV10": {"on_each_member's_sign": {"agree": 4, "disagree": 0}, "on_each_pair's_order": {"agree": 0, "disagree": 0, "too_close_to_tell": 6}, "mean_difference": 0.0, "mean_absolute_difference_as_percent_of_the_mean_size": 13.3, "mean_absolute_difference_in_changes_between_members_as_percent_of_their_mean_size": null}}}]}